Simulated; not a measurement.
{"property": "how strain changes a point defect's energies", "host": "wurtzite ZnO", "formula": "ZnO", "defect": "Al on a site of Zn paired with Li on a site of Zn", "symbol": "Al_Zn–Li_Zn", "method": "Plane-wave PAW DFT, in a supercell of 140 sites with one k-point away from Γ, Gaussian smearing of 0.01 eV and no symmetry, at 0 K and without vibrations, dispersion or spin–orbit coupling. Each charge starts from its own lowest site, structure and spin, which a search of many sites, rebonded shapes and random moves had found in r²SCAN and HSE06, without strain and with an older build. HSE06 relaxed the atoms to 0.005 eV/Å without strain, and to 0.01 at each strain of the series. DD-r²SCAN and r²SCAN each moved the atoms again, without strain. Each method has its own lattice and elastic constants, and its cutoff's middle is 510 eV in HSE06, 570 eV in DD-r²SCAN and 570 eV in r²SCAN. DD-r²SCAN is a dielectric-dependent global hybrid on r²SCAN, whose 23.1% of exact exchange is the inverse of r²SCAN's optical permittivity. Each relaxed cell was searched for lower electronic states. A strained one starts from the unstrained structure and magnetic order, so another form may come lower under strain. Dipoles come from the stress less the perfect supercell's, averaged over the defect's own symmetry.", "known_error": "Against measurements, and as a share of their mean size, HSE06 missed the volumes of 12 dopants in Si, Ge, GaAs and diamond by 20% on average, the pressure shifts of 16 levels in Si, Ge, GaAs and InP by 19%, and the traceless dipoles of 6 defects in Si and diamond by 26%, with every clear sign right. Most of those levels' shifts are largely the band's own. No other host was checked, and so no oxide or nitride.", "definitions": "Strain and stress are positive in tension. The conventional cell's a lies along x and its b in the plane of x and y, and tensors are listed as xx, yy, zz, yz, xz and xy. The elastic dipole is minus the formation energy's slope in the strain, with the atoms' chemical potentials fixed. The relaxation volume is that energy's slope in the pressure, where 1 Å³ is 6.24 meV/GPa. It's the crystal's change of volume at a fixed number of sites. An atom's listed neighbours are only its nearest, and may leave out bonds that are over about a tenth longer. Under biaxial strain the crystal is a film on the named plane with a free face, and under uniaxial stress a bar along the named direction with free sides, both by linear elasticity. Slopes are for the printed orientation under each equivalent plane or direction. The series takes at each sign the one that lowers the energy most, as if the defect could turn. The values hold only for the printed form and its copies under the host's symmetry. Any form on an unlike site or along an unlike bond (basal instead of along c, or the reverse) wasn't strained, though it can lie close in energy and have slopes of the other sign.", "notes": [], "host_crystal": {"space_group": "P6_3mc", "a_b_c_Å": {"HSE06": [3.249, 3.249, 5.221], "DD-r²SCAN": [3.226, 3.226, 5.176], "r²SCAN": [3.236, 3.236, 5.211]}, "volume_per_atom_Å3": {"HSE06": 11.94, "DD-r²SCAN": 11.66, "r²SCAN": 11.81}, "bulk_modulus_GPa": {"HSE06": 145, "DD-r²SCAN": 158, "r²SCAN": 150}, "elastic_constants_in_HSE06_GPa": {"C11": 213, "C12": 121, "C13": 105, "C33": 219, "C44": 43, "C66": 46}, "band_gap_eV": {"HSE06": 2.52, "DD-r²SCAN": 3.41, "r²SCAN": 1.26}, "gap_under_pressure_meV_per_GPa": {"HSE06": 16.1, "DD-r²SCAN": 15.4, "r²SCAN": 10.3}}, "states": [{"charge": 0, "net_spin_μB": 0, "structure_in_HSE06": {"point_group_within_0.1_Å": "m", "in_words": "One Al has 4 O at 1.76 to 1.81 Å, and lies on a site of Zn, which in the perfect crystal has 4 neighbours at a mean 1.98 Å. One Li has 3 O at 1.95 to 1.96 Å and 1 O at 2.14 Å, and lies on a site of Zn, which in the perfect crystal has 4 neighbours at a mean 1.98 Å.", "nearest_atoms_Å": ["Al -0.80 0.46 1.32", "Li 0.80 -0.46 -1.32", "O 0.66 -0.38 0.81", "O -0.82 2.17 0.77", "O -2.29 -0.38 0.77", "O -0.83 0.48 3.13", "O -0.81 0.47 -1.91", "O 0.81 -2.34 -1.90", "O 2.44 0.47 -1.90"]}, "Bader_charges_and_volumes_in_HSE06": "Al +2.55 e and 3.6 Å³; Li +0.89 e and 3.1 Å³; the perfect host's O -1.31 e and 13.4 Å³; the perfect host's Zn +1.31 e and 10.4 Å³", "elastic_dipole_eV": {"HSE06": [-6.4, -6.3, -5.9, 0.1, -0.2, 0.1], "DD-r²SCAN": [-6.7, -6.6, -6.3, 0.1, -0.2, 0.1], "r²SCAN": [-6.4, -6.3, -6.2, 0.1, -0.1, 0.1]}, "relaxation_volume_Å3": {"HSE06": -6.8, "DD-r²SCAN": -6.6, "r²SCAN": -6.7}, "slopes_of_the_formation_energy": {"meV_per_%_of_biaxial_strain": {"(0 0 1)": {"HSE06": 70, "DD-r²SCAN": 68, "r²SCAN": 64}}, "meV_per_%_of_strain_under_uniaxial_stress": {"[1 0 0], [0 1 0]": {"HSE06": 20, "DD-r²SCAN": 19, "r²SCAN": 18}, "[1 1 0]": {"HSE06": 18, "DD-r²SCAN": 17, "r²SCAN": 15}}}}], "agreement_of_the_methods": "Each of the defect's volumes and slopes has 3 methods. Of the 4 that aren't close to zero, they agree on every sign, and their range is a median 11% of the largest size.", "series_in_HSE06": {"hydrostatic_pressure": {"volume_change_%": [-1.5, 0.0, 1.5], "pressure_GPa": [2.25, 0.0, -2.1], "band_gap_eV": [2.559, 2.524, 2.489], "charge_0": {"change_in_formation_energy_meV": [-98, 0, 87], "mean_distance_from_Al_to_its_4_nearest_O_Å": [1.785, 1.792, 1.798], "mean_distance_from_Li_to_its_4_nearest_O_Å": [1.982, 2.005, 2.029]}}, "biaxial_strain_on_(0 0 1)": {"strain_%": [-2.0, -1.0, 0.0, 1.0, 2.0], "stress_GPa": [-4.88, -2.39, 0.0, 2.27, 4.43], "volume_change_per_unit_strain": 1.04, "band_gap_eV": [2.508, 2.519, 2.524, 2.523, 2.516], "charge_0": {"change_in_formation_energy_meV": [-146, -72, 0, 67, 129], "mean_distance_from_Al_to_its_4_nearest_O_Å": [1.782, 1.787, 1.792, 1.797, 1.803], "mean_distance_from_Li_to_its_4_nearest_O_Å": [1.979, 1.991, 2.005, 2.02, 2.035]}}, "uniaxial_stress_along_[1 0 0]_unless_another_is_named": {"strain_%": [-1.0, 0.0, 1.0], "stress_GPa": [-1.33, 0.0, 1.3], "volume_change_per_unit_strain": 0.29, "band_gap_eV": [2.506, 2.524, 2.507], "charge_0": {"direction": ["[1 0 0]", null, "[1 1 0]"], "change_in_formation_energy_meV": [-20, 0, 18], "mean_distance_from_Al_to_its_4_nearest_O_Å": [1.79, 1.792, 1.793], "mean_distance_from_Li_to_its_4_nearest_O_Å": [2.001, 2.005, 2.009]}}}, "run_times": ["HSE06 relaxation and search for lower states of the perfect supercell, in the DFT code (140 atoms): 24 s on one H200.", "HSE06 relaxation and search for lower states, in the DFT code (140 atoms): 27 s on one H100.", "HSE06 relaxations and searches for lower states under strain of the perfect supercell, in the DFT code (140 atoms): 40 s on one H100.", "HSE06 relaxations and searches for lower states under strain of the perfect supercell, in the DFT code, 3 runs (140 atoms): 40 to 72 s each on one H200.", "HSE06 relaxations and searches for lower states under strain, in the DFT code (140 atoms): 157 s on one H100.", "DD-r²SCAN relaxation and search for lower states of the perfect supercell, in the DFT code (140 atoms): 31 s on one H200.", "DD-r²SCAN relaxation and search for lower states, in the DFT code (140 atoms): 36 s on one H100.", "r²SCAN relaxation and search for lower states of the perfect supercell, in the DFT code (140 atoms): 112 s on 8 vCPUs (AMD EPYC).", "r²SCAN relaxation and search for lower states, in the DFT code (140 atoms): 134 s on 8 vCPUs (AMD EPYC 9755)."]}